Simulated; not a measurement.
{"material": "I4/m Nb₅Se₄(100) on F-43m CdSe(110)", "family": "metals on semiconductors and insulators", "design": {"substrate": "CdSe F-43m", "film": "Nb5Se4", "fit": 1}, "method": "One abrupt interface between two stoichiometric slabs in vacuum, at 0 K, with the film strained to the substrate. Indices are on the axes of each space group's standard setting. Each crystal was relaxed beforehand in r²SCAN+rVV10 in VASP. The learned potential PET-MAD ranked its faces and endings, and with D3 chose the arrangement, and but for magnetic metals and some other magnets set the film's thinning and inner displacements and each slab's far face, which DFT holds as they are. r²SCAN+rVV10 in our DFT code (PAW, 480 eV, dipole correction) relaxed up to 6 Å on each side of the interface, and the same atoms of each slab alone, for up to three pairs of endings. The values are those of the pair with the highest work of separation less the cost of its two cuts, which is the potential's less what the bare slabs gain in DFT. Band edges are those of the unstrained bulk crystals in HSE06, plus any spin–orbit shift from r²SCAN in VASP, lined up by the atoms' potentials in each slab's middle, and followed to the interface along any field there.", "check_against_measurements": {"summary": "The barriers were compared with published measurements on 249 pairs, whatever face was measured and with a pair's two barriers related by its measured gap, and were 0.45 eV off for electrons and 0.53 for holes (root mean square), with the largest misses on wide gaps. Their differences between two substrates under one metal beat predicting none, though for electrons only narrowly without the gaps of over 5 eV, but those between two metals on one substrate didn't: they were 0.44 eV off against 0.38, though 70% of those measured at 0.2 eV or more had the right sign. The works were compared with those of 62 pairs, mostly from liquid drops on ceramics or glass and then raised by 28% (the median by which the solid metals' calculated surface energies exceed their liquids' measured surface tensions), and were 0.76 J/m² too high on average, most of all on nitrides, SiC and diamond, and their differences were worse than predicting none (1.04 against 0.54 J/m²). The dipole is unchecked. Where two metals' barriers were calculated to differ by 0.65 eV or more, the measured difference was typically a third of that, so a ranking of metals is the calculation's, and may not hold in real contacts. The 25 electron barriers that were calculated at 0.6 eV or less, with 1.5 eV or more for holes, were 0.5 eV too low on average. About a fifth of the library was added after this comparison: most of its magnets, ordered alloys and semimetals, every crystal of over 24 atoms, and those with Pr, Nd or a noble gas. Eleven electron barriers with those metals, seven of them Cr's, were then 0.77 eV off, or 0.43 without Cr on BN, which was 2.2 eV too low. Three more were stopped unfinished.", "properties": {"electron barrier": {"bar": "missed, with an error in a change of substrate of 0.63 eV, against a bar of 0.40 and 1.31 for predicting no change", "least_change_taken_as_resolved": "0.65 eV"}, "hole barrier": {"bar": "missed, with an error in a change of substrate of 0.80 eV, against a bar of 0.40 and 1.71 for predicting no change", "least_change_taken_as_resolved": "0.8 eV"}}, "failed": {"a barrier's change between two metals on one substrate": "an error of 0.44 eV, against a bar of 0.40 and 0.38 for predicting no change", "work of separation": "an error in a change of 1.04 J/m², against a bar of 0.45 and 0.54 for predicting no change"}}, "known_limit": "Against measurements of liquid metals on crystals with a gap, this method's works of separation did worse than predicting no change. They are those of ideal, clean faces, and can be many times the measured ones, above all on diamond, SiC and nitrides. Our DFT code often warns that a k-mesh, which is shifted off Γ, lacks the crystal's symmetry. For 107 bulk crystals with that warning, the HSE06 gaps were within 0.1 eV of VASP's. Its effect on the slabs is untested.", "warnings": ["Nothing tests how far the two crystals would react in time, or whether this interface could be grown. Other faces, endings or oxygen contents can give very different values."], "caution": "Some of these results are doubtful; see the notes after them.", "substrate": {"formula": "CdSe", "space_group": "F-43m", "lattice_lengths_A": [6.111, 6.111, 6.111], "face": "(110)", "cells_in_the_ending": 1, "outer_planes_before_relaxing": "CdSe, CdSe at 2.2 Å", "on_the_relaxed_bare_face": "each element's outermost atom lies at a depth of 0.0 Å for Se and 0.7 Å for Cd", "hse06_gap_eV": 1.39, "r2scan_rvv10_gap_without_spin_orbit_coupling_eV": 1.01, "spin_orbit_coupling_included": true, "bare_ionisation_energy_eV": 6.18, "bare_electron_affinity_eV": 4.79}, "film": {"formula": "Nb5Se4", "space_group": "I4/m", "lattice_lengths_A": [9.904, 9.904, 3.444], "face": "(100)", "cells_in_the_ending": 1, "outer_planes_before_relaxing": "Se, Nb at 0.9 Å, Nb at 1.5 Å, Se at 2.2 Å", "on_the_relaxed_bare_face": "each element's outermost atom lies at a depth of 0.0 Å for Se and 1.4 Å for Nb", "note": "The lattice lengths are the unstrained crystal's, and the bare levels the strained film's.", "bare_work_function_eV": 4.07}, "fit": "3 cells of Nb₅Se₄(100) on 4 of CdSe(110), with [001] along [1-1-1], in 105.6 Å² and 169 atoms; the film is strained by +2.4% and +0.8% in the plane and −1.7% along its normal", "values": {"electron_barrier_eV": -0.29, "hole_barrier_eV": 1.68, "work_of_separation_J_per_m2": 0.39, "shortest_distance_across_A": 2.69, "interface_dipole_eV": -0.44}, "standard_errors": {"electron_barrier_eV": 0.29, "hole_barrier_eV": 0.29, "interface_dipole_eV": 0.29}, "definitions": {"electron_barrier_eV": "The substrate's conduction edge less the Fermi level.", "hole_barrier_eV": "The Fermi level less the substrate's valence edge.", "work_of_separation_J_per_m2": "The energy to part the interface into two relaxed slabs, with the film still strained.", "shortest_distance_across_A": "The shortest distance between an atom of the substrate and one of the film.", "interface_dipole_eV": "How far joining raises the film's levels against the substrate's, from where a common vacuum level puts them.", "standard_errors": "Rough allowances for tied endings, a field in a slab, charge in r²SCAN's bands or a semimetal's gap on the k-mesh. They aren't statistical, and leave out the method's own error."}, "search": ["the learned potential PET-MAD, with D3's dispersion, relaxed 32 placings, and has a work of separation of 0.61 J/m² for this one", "CdSe ends, before relaxing and in one cell of its face, in CdSe, CdSe at 2.2 Å", "Nb₅Se₄ ends, before relaxing and in one cell of its face, in Se, Nb at 0.9 Å, Nb at 1.5 Å, Se at 2.2 Å"], "other_endings": [], "bonding": "shortest distance across 2.69 Å (Nb–Se, the film's atom first); contacts within 1.17 times their covalent radii and 0.7 Å of both atoms' shortest: Nb–Se 3.8 per nm² at 2.69–2.92 Å, Se–Cd 2.8 per nm² at 2.76–3.08 Å, Nb–Cd 0.9 per nm² at 2.94 Å", "structure": {"cell_A": [[8.642, 6.111, 0.0], [-8.642, 6.111, 0.0], [0.0, 0.0, 51.84]], "symbols": "Cd Se Cd Se Cd Se Cd Se Cd Se Cd Se Cd Se Cd Se Cd Se Cd Se Cd Se Cd Se Cd Se Cd Se Cd Se Cd Se Cd Se Cd Se Cd Se Cd Se Cd Se Cd Se Cd Se Cd Se Cd Se Cd Se Cd Se Cd Se Cd Se Cd Se Cd Se Cd Se Cd Se Cd Se Cd Se Cd Se Cd Se Cd Se Cd Se Cd Se Cd Se Cd Se Cd Se Cd Se Se Nb Nb Se Nb Se Nb Nb Se Se Nb Nb Se Nb Se Nb Nb Se Se Nb Nb Se Nb Se Nb Nb Se Se Nb Nb Se Nb Se Nb Nb Se Se Nb Nb Se Nb Se Nb Nb Se Se Nb Nb Se Nb Se Nb Nb Se Se Nb Nb Se Nb Se Nb Nb Se Se Nb Nb Se Nb Se Nb Nb Se Se Nb Nb Se Nb Se Nb Nb Se", "substrate_atoms": 88, "positions_from_the_learned_potential_A": [[-4.32, 6.59, 7.44], [-2.15, 7.8, 6.71], [-2.16, 9.18, 8.93], [4.32, 4.6, 9.1], [-4.32, 6.15, 11.26], [-2.16, 7.68, 11.17], [-2.16, 9.17, 13.37], [4.32, 4.58, 13.37], [-4.32, 6.11, 15.53], [-2.16, 7.64, 15.53], [-2.16, 9.17, 17.69], [4.32, 4.58, 17.69], [-4.32, 6.11, 19.85], [-2.16, 7.64, 19.85], [-2.16, 9.17, 22.01], [4.32, 4.58, 22.01], [-4.2, 6.02, 24.19], [-2.26, 7.79, 24.28], [-2.29, 9.39, 26.38], [4.11, 4.71, 26.29], [-6.42, 6.33, 26.95], [-1.33, 5.08, 30.02], [0.0, 0.48, 7.44], [2.17, 1.69, 6.71], [2.17, 3.07, 8.93], [0.0, 4.6, 9.1], [0.01, 0.04, 11.26], [2.16, 1.57, 11.17], [2.16, 3.06, 13.37], [-0.0, 4.58, 13.37], [0.0, 0.0, 15.53], [-6.48, 7.64, 15.53], [2.16, 3.06, 17.69], [-0.0, 4.58, 17.69], [-0.0, 0.0, 19.85], [2.16, 1.53, 19.85], [2.16, 3.06, 22.01], [0.0, 4.58, 22.01], [-0.08, 0.2, 23.88], [-6.44, 7.62, 24.19], [1.81, 3.56, 25.88], [-0.55, 4.71, 26.06], [-1.11, 0.93, 26.83], [0.99, 2.21, 28.06], [0.0, 6.59, 7.44], [2.17, 7.8, 6.71], [2.17, 9.18, 8.93], [0.0, 10.71, 9.1], [0.01, 6.15, 11.26], [2.16, 7.68, 11.17], [2.16, 9.17, 13.37], [0.0, 10.69, 13.37], [0.0, 6.11, 15.53], [2.16, 7.64, 15.53], [2.16, 9.17, 17.69], [0.0, 10.69, 17.69], [-0.0, 6.11, 19.85], [2.16, 7.64, 19.85], [2.16, 9.17, 22.01], [0.0, 10.69, 22.01], [-0.09, 6.29, 24.02], [2.15, 7.66, 24.22], [2.05, 8.96, 26.52], [-0.01, 10.79, 26.07], [0.1, 6.08, 28.13], [1.81, 7.81, 28.92], [4.33, 6.59, 7.44], [-2.15, 1.69, 6.71], [-2.16, 3.07, 8.93], [-4.32, 4.6, 9.1], [4.33, 6.15, 11.26], [-2.16, 1.57, 11.17], [-2.16, 3.06, 13.37], [-4.32, 4.58, 13.37], [4.32, 6.11, 15.53], [6.48, 7.64, 15.53], [-2.16, 3.06, 17.69], [-4.32, 4.58, 17.69], [4.32, 6.11, 19.85], [-2.16, 1.53, 19.85], [-2.16, 3.06, 22.01], [-4.32, 4.58, 22.01], [4.39, 6.19, 24.1], [-2.18, 1.69, 24.38], [-2.56, 3.81, 28.13], [-4.54, 4.61, 26.48], [3.63, 5.74, 28.77], [5.86, 7.3, 28.73], [-8.23, 6.19, 45.13], [-3.02, 7.97, 43.77], [1.31, 1.85, 43.29], [-0.58, 7.58, 42.57], [-4.95, 7.66, 41.79], [-0.77, 1.74, 41.52], [-2.41, 7.11, 40.64], [1.48, 1.61, 40.05], [-0.96, 5.06, 39.85], [-1.78, 9.27, 39.11], [1.53, 4.6, 39.02], [-0.31, 7.2, 38.33], [0.96, 2.35, 37.66], [-0.64, 4.61, 37.09], [-2.24, 6.87, 36.53], [1.91, 4.05, 35.85], [0.08, 6.63, 35.18], [-8.15, 6.07, 35.02], [-0.31, 4.13, 34.32], [-2.78, 7.67, 34.14], [1.15, 2.09, 33.5], [-0.46, 7.44, 32.77], [-4.91, 7.75, 32.29], [-0.79, 1.72, 31.66], [-2.38, 7.33, 31.01], [1.63, 1.42, 30.54], [-1.82, 9.22, 29.11], [-2.47, 10.26, 45.13], [-5.9, 5.94, 43.77], [7.07, 5.93, 43.29], [-3.46, 5.54, 42.57], [-7.83, 5.62, 41.79], [4.99, 5.81, 41.52], [-5.29, 5.08, 40.64], [7.24, 5.68, 40.05], [-3.84, 3.03, 39.85], [-4.66, 7.23, 39.11], [-1.35, 2.57, 39.02], [-3.19, 5.16, 38.33], [6.72, 6.42, 37.66], [-3.52, 2.57, 37.09], [-5.12, 4.83, 36.53], [-0.97, 2.01, 35.85], [-2.79, 4.6, 35.18], [-2.38, 10.14, 35.11], [5.44, 8.23, 34.34], [-5.7, 5.59, 34.07], [6.89, 6.17, 33.57], [-3.37, 5.44, 32.76], [0.69, 11.68, 32.27], [4.91, 5.9, 31.79], [-5.43, 5.31, 31.09], [7.16, 5.45, 30.46], [-4.56, 7.26, 29.5], [-5.35, 8.23, 45.13], [-0.13, 10.01, 43.77], [4.19, 3.89, 43.29], [2.31, 9.61, 42.57], [-2.07, 9.69, 41.79], [2.11, 3.77, 41.52], [0.47, 9.15, 40.64], [4.36, 3.65, 40.05], [1.92, 7.1, 39.85], [1.1, 11.31, 39.11], [4.41, 6.64, 39.02], [2.57, 9.24, 38.33], [3.84, 4.39, 37.66], [2.24, 6.65, 37.09], [0.64, 8.9, 36.53], [4.79, 6.09, 35.85], [2.94, 8.68, 35.16], [-5.28, 8.07, 35.05], [2.56, 6.18, 34.35], [0.11, 9.68, 34.13], [4.01, 4.13, 33.57], [2.35, 9.43, 32.65], [-2.1, 9.76, 32.39], [2.13, 3.82, 31.62], [0.21, 9.18, 30.92], [4.62, 3.59, 30.49], [1.03, 11.24, 29.55]], "relaxed_positions_A": [[-4.32, 6.59, 7.44], [-2.15, 7.8, 6.71], [-2.16, 9.18, 8.93], [4.32, 4.6, 9.1], [-4.32, 6.15, 11.26], [-2.16, 7.68, 11.17], [-2.16, 9.17, 13.37], [4.32, 4.58, 13.37], [-4.32, 6.11, 15.53], [-2.16, 7.64, 15.53], [-2.16, 9.17, 17.69], [4.32, 4.58, 17.69], [-4.32, 6.11, 19.85], [-2.16, 7.64, 19.85], [-2.16, 9.17, 22.01], [4.32, 4.58, 22.01], [-4.22, 6.05, 24.19], [-2.25, 7.78, 24.26], [-2.28, 9.4, 26.39], [4.13, 4.71, 26.3], [-6.31, 6.27, 27.19], [-1.28, 5.09, 30.04], [0.0, 0.48, 7.44], [2.17, 1.69, 6.71], [2.17, 3.07, 8.93], [0.0, 4.6, 9.1], [0.01, 0.04, 11.26], [2.16, 1.57, 11.17], [2.16, 3.06, 13.37], [0.0, 4.58, 13.37], [0.0, 0.0, 15.53], [-6.48, 7.64, 15.53], [2.16, 3.06, 17.69], [0.0, 4.58, 17.69], [0.0, 0.0, 19.85], [2.16, 1.53, 19.85], [2.16, 3.06, 22.01], [0.0, 4.58, 22.01], [-0.07, 0.19, 23.91], [-6.44, 7.63, 24.17], [1.87, 3.52, 25.92], [-0.5, 4.68, 26.04], [-1.07, 0.97, 26.87], [1.01, 2.19, 28.09], [0.0, 6.59, 7.44], [2.17, 7.8, 6.71], [2.17, 9.18, 8.93], [0.0, 10.71, 9.1], [0.01, 6.15, 11.26], [2.16, 7.68, 11.17], [2.16, 9.17, 13.37], [0.0, 10.69, 13.37], [0.0, 6.11, 15.53], [2.16, 7.64, 15.53], [2.16, 9.17, 17.69], [0.0, 10.69, 17.69], [0.0, 6.11, 19.85], [2.16, 7.64, 19.85], [2.16, 9.17, 22.01], [0.0, 10.69, 22.01], [-0.07, 6.3, 24.04], [2.16, 7.67, 24.21], [2.04, 9.0, 26.5], [-0.02, 10.82, 26.07], [0.18, 6.03, 28.14], [1.78, 7.87, 28.89], [4.33, 6.59, 7.44], [-2.15, 1.69, 6.71], [-2.16, 3.07, 8.93], [-4.32, 4.6, 9.1], [4.33, 6.15, 11.26], [-2.16, 1.57, 11.17], [-2.16, 3.06, 13.37], [-4.32, 4.58, 13.37], [4.32, 6.11, 15.53], [6.48, 7.64, 15.53], [-2.16, 3.06, 17.69], [-4.32, 4.58, 17.69], [4.32, 6.11, 19.85], [-2.16, 1.53, 19.85], [-2.16, 3.06, 22.01], [-4.32, 4.58, 22.01], [4.42, 6.19, 24.14], [-2.17, 1.71, 24.35], [-2.55, 3.83, 28.17], [-4.5, 4.59, 26.43], [3.58, 5.77, 28.82], [5.81, 7.34, 28.68], [-8.26, 6.18, 45.19], [-3.04, 7.96, 43.82], [1.29, 1.84, 43.34], [-0.6, 7.56, 42.62], [-4.98, 7.64, 41.85], [-0.79, 1.72, 41.58], [-2.43, 7.1, 40.69], [1.46, 1.6, 40.11], [-0.99, 5.05, 39.91], [-1.8, 9.26, 39.16], [1.5, 4.59, 39.07], [-0.34, 7.19, 38.39], [0.94, 2.34, 37.71], [-0.66, 4.6, 37.15], [-2.27, 6.86, 36.58], [1.89, 4.04, 35.91], [0.06, 6.64, 35.23], [-8.18, 6.07, 35.04], [-0.31, 4.09, 34.37], [-2.78, 7.61, 34.17], [1.12, 2.06, 33.48], [-0.47, 7.42, 32.81], [-4.88, 7.74, 32.31], [-0.83, 1.66, 31.66], [-2.37, 7.34, 31.02], [1.61, 1.4, 30.62], [-1.82, 9.16, 29.09], [-2.49, 10.25, 45.19], [-5.92, 5.92, 43.82], [7.05, 5.91, 43.34], [-3.48, 5.53, 42.62], [-7.86, 5.61, 41.85], [4.97, 5.8, 41.58], [-5.31, 5.06, 40.69], [7.22, 5.67, 40.11], [-3.87, 3.01, 39.91], [-4.68, 7.22, 39.16], [-1.38, 2.55, 39.07], [-3.22, 5.15, 38.39], [6.7, 6.41, 37.71], [-3.54, 2.56, 37.15], [-5.15, 4.82, 36.58], [-0.99, 2.0, 35.91], [-2.83, 4.63, 35.23], [-2.42, 10.12, 35.16], [5.42, 8.21, 34.4], [-5.72, 5.56, 34.07], [6.86, 6.16, 33.62], [-3.38, 5.4, 32.76], [0.64, 11.63, 32.28], [4.88, 5.9, 31.77], [-5.5, 5.31, 31.13], [7.08, 5.39, 30.45], [-4.57, 7.22, 29.54], [-5.37, 8.22, 45.19], [-0.16, 10.0, 43.82], [4.17, 3.88, 43.34], [2.28, 9.6, 42.62], [-2.09, 9.68, 41.85], [2.09, 3.76, 41.58], [0.45, 9.14, 40.69], [4.34, 3.64, 40.11], [1.89, 7.09, 39.91], [1.08, 11.29, 39.16], [4.38, 6.63, 39.07], [2.55, 9.22, 38.39], [3.82, 4.37, 37.71], [2.22, 6.63, 37.15], [0.62, 8.89, 36.58], [4.77, 6.08, 35.91], [2.9, 8.7, 35.21], [-5.31, 8.08, 35.04], [2.55, 6.16, 34.4], [0.11, 9.65, 34.17], [4.02, 4.14, 33.61], [2.34, 9.4, 32.67], [-2.12, 9.75, 32.43], [2.15, 3.79, 31.64], [0.16, 9.17, 30.94], [4.65, 3.61, 30.51], [1.02, 11.23, 29.54]], "largest_force_eV_per_A": 0.066}, "notes_on_the_results": {"warnings": ["The Fermi level has reached r²SCAN's own conduction band, whose carriers hold it back, so the barriers are less sure. The edges are read just behind the relaxed atoms.", "A negative barrier's size isn't reliable, since the edges were corrected after the charge had settled, and the k-mesh misses the band's extremum. It means that there is little or no barrier, and that the other is about the gap.", "The joined cell has rearranged, moving an atom of Se in CdSe by 3.1 Å, and another search could end elsewhere."]}, "run_times": ["structure search with the learned potential PET-MAD and D3 (169 atoms): 333 s on 16 vCPUs (Intel Xeon).", "r²SCAN+rVV10 potentials and edges of a bulk crystal in our DFT code (2 atoms): 6 s on 16 vCPUs (Intel Xeon).", "HSE06 band edges of a bulk crystal in our DFT code (2 atoms): 11 s on 16 vCPUs (Intel Xeon).", "r²SCAN+rVV10 relaxation of a slab in our DFT code, 3 runs (81 to 169 atoms): 38 to 716 s each on 16 vCPUs (AMD EPYC).", "r²SCAN+rVV10 single point of a slab in our DFT code (169 atoms): 479 s on 60 vCPUs (AMD EPYC).", "r²SCAN+rVV10 single point of a slab in our DFT code, 2 runs (81 to 88 atoms): 141 to 955 s each on 16 vCPUs (Intel Xeon)."]}